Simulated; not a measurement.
{"series": "The ideal strength of C11b crystals in shear on (1 1 0) along [1 -1 1]", "what_changes": "the crystal", "about": "These values are gathered from the members' own records, and the series may have further members that aren't given here. A pair of members is compared in the methods that have both. The methods disagree on it if two put it in opposite orders, each by more than any stated margin, and it's otherwise too close to tell if one is within that margin. Signs are counted likewise. A percentage is null where the mean size is within the margin. Agreement between methods doesn't show that they're right.", "quantities": [{"quantity": "the peak stress, in GPa", "methods_and_checks": ["The ideal strength is the first peak of the true stress against the engineering strain, along a path that keeps the cell's periodicity and the symmetry that the load leaves. It is an upper bound for a crystal with no defects, and real ones usually fail far below it. Each functional followed its own path in VASP 6.6.1 (a patched build). On the cases calculated so far, the main method missed its check against published measurements, most of them taken from abstracts or at second hand: a crystal's lowest limit in shear differed from the stress at an indenter's first pop-in by 38% (1.9 GPa) at the median of 22 crystals, and was the higher in 12, and the order was right in 83% of the pairs whose measurements differ by over 30%."], "members": [{"member": "C11b MoSi2", "r2SCAN": 31.3, "PBEsol": 29.6, "RPBE": 27.3}, {"member": "C11b WSi2", "r2SCAN": 30.7, "PBEsol": 28.6, "RPBE": 26.3}], "agreement": {"margin": 0.2, "all methods": {"on_each_member's_sign": {"agree": 2, "disagree": 0}, "on_each_pair's_order": {"agree": 1, "disagree": 0}}, "PBEsol against r2SCAN": {"on_each_member's_sign": {"agree": 2, "disagree": 0}, "on_each_pair's_order": {"agree": 1, "disagree": 0}, "mean_difference": -1.9, "mean_absolute_difference_as_percent_of_the_mean_size": 6.1, "mean_absolute_difference_in_changes_between_members_as_percent_of_their_mean_size": 66.7}, "RPBE against r2SCAN": {"on_each_member's_sign": {"agree": 2, "disagree": 0}, "on_each_pair's_order": {"agree": 1, "disagree": 0}, "mean_difference": -4.2, "mean_absolute_difference_as_percent_of_the_mean_size": 13.5, "mean_absolute_difference_in_changes_between_members_as_percent_of_their_mean_size": 66.7}}}, {"quantity": "the strain at the peak, in per cent", "methods_and_checks": ["The ideal strength is the first peak of the true stress against the engineering strain, along a path that keeps the cell's periodicity and the symmetry that the load leaves. It is an upper bound for a crystal with no defects, and real ones usually fail far below it. Each functional followed its own path in VASP 6.6.1 (a patched build). On the cases calculated so far, the main method missed its check against published measurements, most of them taken from abstracts or at second hand: a crystal's lowest limit in shear differed from the stress at an indenter's first pop-in by 38% (1.9 GPa) at the median of 22 crystals, and was the higher in 12, and the order was right in 83% of the pairs whose measurements differ by over 30%."], "members": [{"member": "C11b MoSi2", "r2SCAN": 24.5, "PBEsol": 24.5, "RPBE": 24.5}, {"member": "C11b WSi2", "r2SCAN": 24.5, "PBEsol": 24.5, "RPBE": 24.5}], "agreement": {"margin": 2.0, "all methods": {"on_each_member's_sign": {"agree": 2, "disagree": 0}, "on_each_pair's_order": {"agree": 0, "disagree": 0, "too_close_to_tell": 1}}, "PBEsol against r2SCAN": {"on_each_member's_sign": {"agree": 2, "disagree": 0}, "on_each_pair's_order": {"agree": 0, "disagree": 0, "too_close_to_tell": 1}, "mean_difference": 0.0, "mean_absolute_difference_as_percent_of_the_mean_size": 0.0, "mean_absolute_difference_in_changes_between_members_as_percent_of_their_mean_size": null}, "RPBE against r2SCAN": {"on_each_member's_sign": {"agree": 2, "disagree": 0}, "on_each_pair's_order": {"agree": 0, "disagree": 0, "too_close_to_tell": 1}, "mean_difference": 0.0, "mean_absolute_difference_as_percent_of_the_mean_size": 0.0, "mean_absolute_difference_in_changes_between_members_as_percent_of_their_mean_size": null}}}]}